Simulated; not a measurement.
{"material": "R-3m B(10-11) on P-3m1 CaMg₂As₂(0001)", "family": "junctions of semiconductors and insulators", "design": {"substrate": "CaMg2As2", "film": "B", "fit": 1}, "method": "One abrupt interface between two stoichiometric slabs in vacuum, at 0 K, with the film strained to the substrate. Indices are on the axes of each space group's standard setting. Each crystal was relaxed beforehand in r²SCAN+rVV10 in VASP. The learned potential PET-MAD ranked its faces and endings, and with D3 chose the arrangement, and but for magnetic metals and some other magnets set the film's thinning and inner displacements and each slab's far face, which DFT holds as they are. r²SCAN+rVV10 in our DFT code (PAW, 480 eV, dipole correction) relaxed up to 6 Å on each side of the interface, and the same atoms of each slab alone, for up to three pairs of endings. The values are those of the pair with the highest work of separation less the cost of its two cuts, which is the potential's less what the bare slabs gain in DFT. Band edges are those of the unstrained bulk crystals in HSE06, plus any spin–orbit shift from r²SCAN in VASP, lined up by the atoms' potentials in each slab's middle, and followed to the interface along any field there.", "check_against_measurements": {"summary": "The valence offsets were compared with published measurements on 103 pairs, whatever face was measured, and the conduction offsets on 40, many of them derived from measured gaps. They were 0.91 and 0.93 eV off (root mean square). Half of the valence offsets were within 0.38 eV, but 19 missed by over 1 eV, and the worst by 3.9 eV. Sorted afterwards, those with a face that is said to be made neutral by a partly filled plane, or with a warning of a field, did no better than predicting no change, and those with a gap of over 6 eV were about 1.2 eV off. The work and the dipole are unchecked. About a fifth of the library was added after this comparison: most of its magnets, ordered alloys and semimetals, every crystal of over 24 atoms, and those with Pr, Nd or a noble gas.", "properties": {"valence offset": {"bar": "missed, with a mean error in a change of 0.92 eV, against a bar of 0.35 and 1.76 for predicting no change", "least_change_taken_as_resolved": "0.95 eV"}, "conduction offset": {"bar": "missed, with a mean error in a change of 0.70 eV, against a bar of 0.35 and 1.42 for predicting no change", "least_change_taken_as_resolved": "0.95 eV"}}}, "known_limit": "Our DFT code often warns that a k-mesh, which is shifted off Γ, lacks the crystal's symmetry. For 107 bulk crystals with that warning, the HSE06 gaps were within 0.1 eV of VASP's. Its effect on the slabs is untested.", "warnings": ["Nothing tests how far the two crystals would react in time, or whether this interface could be grown. Other faces, endings or oxygen contents can give very different values."], "caution": "Some of these results are doubtful; see the notes after them.", "substrate": {"formula": "CaMg2As2", "space_group": "P-3m1", "lattice_lengths_A": [4.335, 4.335, 7.099], "face": "(0001)", "cells_in_the_ending": 1, "outer_planes_before_relaxing": "Mg, As at 0.8 Å, Ca at 2.6 Å", "on_the_relaxed_bare_face": "each element's outermost atom lies at a depth of 0.0 Å for Mg, 0.6 Å for As and 2.5 Å for Ca", "hse06_gap_eV": 1.84, "r2scan_rvv10_gap_without_spin_orbit_coupling_eV": 1.64, "spin_orbit_coupling_included": true, "bare_ionisation_energy_eV": 3.96, "bare_electron_affinity_eV": 2.11}, "film": {"formula": "B", "space_group": "R-3m", "lattice_lengths_A": [4.896, 4.896, 12.508], "face": "(10-11)", "cells_in_the_ending": 1, "outer_planes_before_relaxing": "B₂, B₂ at 0.6 Å, B₄ at 1.5 Å, B₂ at 2.4 Å", "note": "The lattice lengths are the unstrained crystal's, and the bare levels the strained film's.", "hse06_gap_eV": 2.05, "r2scan_rvv10_gap_without_spin_orbit_coupling_eV": 1.59, "spin_orbit_coupling_included": false, "bare_ionisation_energy_eV": 5.33, "bare_electron_affinity_eV": 3.27}, "fit": "3 cells of B(10-11) on 4 of CaMg₂As₂(0001), with [1-321] along [11-20], in 65.1 Å² and 204 atoms; the film is strained by +2.2% and −1.5% in the plane and +0.0% along its normal", "values": {"valence_offset_eV": 0.37, "conduction_offset_eV": 0.58, "work_of_separation_J_per_m2": 1.83, "shortest_distance_across_A": 2.17, "interface_dipole_eV": 1.75, "alignment": "staggered (type II), with the lower conduction edge in CaMg₂As₂ and the higher valence edge in B"}, "standard_errors": {"valence_offset_eV": 0.06, "conduction_offset_eV": 0.06, "interface_dipole_eV": 0.06}, "definitions": {"valence_offset_eV": "The film's valence edge less the substrate's.", "conduction_offset_eV": "The film's conduction edge less the substrate's.", "work_of_separation_J_per_m2": "The energy to part the interface into two relaxed slabs, with the film still strained.", "shortest_distance_across_A": "The shortest distance between an atom of the substrate and one of the film.", "interface_dipole_eV": "How far joining raises the film's levels against the substrate's, from where a common vacuum level puts them.", "standard_errors": "Rough allowances for tied endings, a field in a slab, charge in r²SCAN's bands or a semimetal's gap on the k-mesh. They aren't statistical, and leave out the method's own error."}, "search": ["the learned potential PET-MAD, with D3's dispersion, relaxed 32 placings, and has a work of separation of 1.98 J/m² for this one", "CaMg₂As₂ ends, before relaxing and in one cell of its face, in Mg, As at 0.8 Å, Ca at 2.6 Å", "B ends, before relaxing and in one cell of its face, in B₂, B₂ at 0.6 Å, B₄ at 1.5 Å, B₂ at 2.4 Å"], "other_endings": [], "bonding": "shortest distance across 2.17 Å (B–As, the film's atom first); contacts within 1.17 times their covalent radii and 0.7 Å of both atoms' shortest: B–As 7.7 per nm² at 2.17–2.31 Å, B–Mg 15.4 per nm² at 2.25–2.60 Å", "structure": {"cell_A": [[8.671, 0.0, 0.0], [-4.335, 7.509, 0.0], [0.0, 0.0, 50.4]], "symbols": "Mg As Ca As Mg Mg As Ca As Mg Mg As Ca As Mg Mg As Ca As Mg Mg As Ca As Mg Mg As Ca As Mg Mg As Ca As Mg Mg As Ca As Mg Mg As Ca As Mg Mg As Ca As Mg Mg As Ca As Mg Mg As Ca As Mg B B B B B B B B B B B B B B B B B B B B B B B B B B B B B B B B B B B B B B B B B B B B B B B B B B B B B B B B B B B B B B B B B B B B B B B B B B B B B B B B B B B B B B B B B B B B B B B B B B B B B B B B B B B B B B B B B B B B B B B B B B B B B B B B B B B B B B B B B B B B B B B B", "substrate_atoms": 60, "positions_from_the_learned_potential_A": [[2.16, 1.26, 7.47], [-0.0, 2.51, 8.09], [0.0, 0.0, 9.92], [2.17, 1.25, 11.67], [0.0, 2.5, 12.49], [2.17, 1.25, 14.39], [0.0, 2.5, 15.21], [0.0, 0.0, 16.99], [2.17, 1.25, 18.77], [0.0, 2.5, 19.58], [2.17, 1.25, 21.49], [0.04, 2.52, 22.34], [0.01, 0.01, 24.02], [2.67, 0.69, 26.66], [7.11, 2.55, 27.25], [-0.0, 5.01, 7.47], [-2.17, 6.26, 8.09], [-2.16, 3.76, 9.92], [0.0, 5.01, 11.67], [-2.17, 6.26, 12.49], [0.0, 5.01, 14.39], [-2.17, 6.26, 15.21], [-2.17, 3.75, 16.99], [0.0, 5.01, 18.77], [-2.17, 6.26, 19.58], [0.0, 5.01, 21.49], [-2.16, 6.25, 22.35], [6.49, 3.69, 23.94], [0.54, 4.41, 26.63], [-1.85, 5.66, 26.72], [6.5, 1.26, 7.47], [4.33, 2.51, 8.09], [4.34, 0.0, 9.92], [6.5, 1.25, 11.67], [4.34, 2.5, 12.49], [6.5, 1.25, 14.39], [4.34, 2.5, 15.21], [4.34, 0.0, 16.99], [6.5, 1.25, 18.77], [4.34, 2.5, 19.58], [6.5, 1.25, 21.49], [4.3, 2.51, 22.32], [4.29, 0.02, 24.01], [6.45, 1.2, 25.27], [4.42, 2.52, 26.62], [4.33, 5.01, 7.47], [2.17, 6.26, 8.09], [2.17, 3.76, 9.92], [4.34, 5.01, 11.67], [2.17, 6.26, 12.49], [4.34, 5.01, 14.39], [2.17, 6.26, 15.21], [2.17, 3.75, 16.99], [4.34, 5.01, 18.77], [2.17, 6.26, 19.58], [4.34, 5.01, 21.49], [2.16, 6.24, 22.32], [2.21, 3.82, 24.16], [4.4, 5.14, 25.87], [2.72, 6.75, 26.89], [5.13, 4.07, 42.93], [4.34, 5.45, 42.88], [3.36, 3.98, 42.48], [1.76, 3.05, 42.49], [4.68, 3.06, 41.64], [6.24, 3.95, 41.64], [0.46, 3.93, 41.56], [3.26, 5.55, 41.56], [1.68, 2.95, 40.7], [3.5, 4.0, 40.7], [5.22, 3.93, 40.22], [4.33, 5.46, 40.12], [2.35, 3.9, 39.12], [1.45, 5.45, 39.0], [0.66, 3.9, 38.53], [3.19, 5.36, 38.53], [1.89, 2.94, 37.68], [3.41, 3.82, 37.68], [6.32, 3.79, 37.6], [4.79, 2.92, 37.6], [3.21, 5.34, 36.75], [0.68, 3.88, 36.75], [2.41, 3.79, 36.26], [1.52, 5.33, 36.15], [3.85, 6.32, 35.11], [2.95, 2.85, 35.01], [-2.18, 3.81, 34.51], [4.69, 2.77, 34.51], [3.39, 5.35, 33.67], [0.57, 3.73, 33.67], [3.48, 3.7, 33.58], [1.96, 2.83, 33.58], [4.71, 2.74, 32.74], [-2.16, 3.79, 32.74], [3.91, 6.2, 32.25], [3.01, 2.75, 32.16], [5.37, 3.67, 31.17], [4.45, 5.25, 31.0], [3.71, 3.72, 30.56], [-2.52, 5.14, 30.58], [4.92, 2.7, 29.73], [6.44, 3.56, 29.72], [0.74, 3.61, 29.7], [3.46, 5.21, 29.55], [-2.4, 5.12, 28.86], [3.67, 3.59, 28.81], [5.43, 3.6, 28.33], [4.56, 5.06, 28.14], [0.8, 6.58, 42.93], [4.34, 0.44, 42.88], [-0.97, 6.48, 42.48], [-2.57, 5.56, 42.49], [0.35, 5.56, 41.64], [1.9, 6.46, 41.64], [4.79, 6.43, 41.56], [3.26, 0.54, 41.56], [-2.66, 5.45, 40.7], [-0.84, 6.5, 40.7], [0.88, 6.43, 40.22], [4.33, 0.46, 40.12], [-1.99, 6.4, 39.12], [1.45, 0.44, 39.0], [-3.68, 6.4, 38.53], [3.19, 0.36, 38.53], [-2.45, 5.44, 37.68], [-0.93, 6.32, 37.68], [1.98, 6.3, 37.6], [0.46, 5.42, 37.6], [3.21, 0.33, 36.75], [-3.66, 6.38, 36.75], [-1.92, 6.3, 36.26], [1.52, 0.32, 36.15], [3.85, 1.32, 35.11], [-1.38, 5.35, 35.01], [2.16, 6.31, 34.51], [0.35, 5.27, 34.51], [3.39, 0.35, 33.67], [4.91, 6.23, 33.67], [-0.86, 6.21, 33.58], [-2.38, 5.33, 33.58], [0.37, 5.25, 32.74], [2.18, 6.29, 32.74], [3.92, 1.2, 32.26], [-1.32, 5.26, 32.16], [1.04, 6.19, 31.13], [4.49, 0.23, 31.05], [-0.67, 6.21, 30.65], [6.18, 0.13, 30.5], [0.53, 5.24, 29.74], [2.04, 6.08, 29.58], [4.98, 6.09, 29.57], [3.43, 0.17, 29.71], [6.24, 0.18, 28.78], [-0.84, 6.07, 28.92], [0.78, 6.01, 28.18], [4.22, 0.04, 28.17], [0.8, 1.57, 42.93], [0.0, 2.95, 42.88], [7.7, 1.47, 42.48], [6.1, 0.55, 42.49], [0.35, 0.55, 41.64], [1.9, 1.45, 41.64], [4.79, 1.42, 41.56], [-1.07, 3.05, 41.56], [6.01, 0.45, 40.7], [-0.84, 1.5, 40.7], [0.88, 1.42, 40.22], [-0.0, 2.96, 40.12], [6.69, 1.39, 39.12], [5.79, 2.95, 39.0], [4.99, 1.4, 38.53], [-1.15, 2.86, 38.53], [6.23, 0.44, 37.68], [7.74, 1.31, 37.68], [1.98, 1.29, 37.6], [0.46, 0.42, 37.6], [-1.12, 2.83, 36.75], [5.02, 1.37, 36.75], [6.75, 1.29, 36.26], [5.86, 2.83, 36.15], [-0.49, 3.82, 35.11], [7.29, 0.35, 35.01], [2.16, 1.31, 34.51], [0.35, 0.27, 34.51], [-0.95, 2.85, 33.67], [4.91, 1.22, 33.67], [7.81, 1.2, 33.58], [6.29, 0.32, 33.58], [0.37, 0.24, 32.74], [2.18, 1.28, 32.74], [-0.43, 3.69, 32.26], [7.36, 0.24, 32.14], [1.03, 1.18, 31.14], [0.14, 2.72, 31.04], [-0.62, 1.19, 30.49], [1.88, 2.66, 30.62], [0.64, 0.24, 29.59], [2.11, 1.15, 29.73], [4.95, 1.05, 29.56], [-0.78, 2.71, 29.56], [2.09, 2.72, 28.88], [8.04, 1.07, 28.75], [1.26, 1.27, 28.17], [0.51, 2.87, 28.17]], "relaxed_positions_A": [[2.16, 1.26, 7.47], [-0.0, 2.51, 8.09], [0.0, 0.0, 9.92], [2.17, 1.25, 11.67], [0.0, 2.5, 12.49], [2.17, 1.25, 14.39], [0.0, 2.5, 15.21], [0.0, 0.0, 16.99], [2.17, 1.25, 18.77], [0.0, 2.5, 19.58], [2.17, 1.25, 21.49], [0.04, 2.53, 22.32], [-0.02, -0.01, 23.96], [2.75, 0.66, 26.77], [7.12, 2.55, 27.24], [-0.0, 5.01, 7.47], [-2.17, 6.26, 8.09], [-2.16, 3.76, 9.92], [0.0, 5.01, 11.67], [-2.17, 6.26, 12.49], [0.0, 5.01, 14.39], [-2.17, 6.26, 15.21], [-2.17, 3.75, 16.99], [0.0, 5.01, 18.77], [-2.17, 6.26, 19.58], [0.0, 5.01, 21.49], [-2.18, 6.26, 22.33], [6.47, 3.71, 23.91], [0.6, 4.37, 26.73], [-1.79, 5.63, 26.76], [6.5, 1.26, 7.47], [4.33, 2.51, 8.09], [4.34, 0.0, 9.92], [6.5, 1.25, 11.67], [4.34, 2.5, 12.49], [6.5, 1.25, 14.39], [4.34, 2.5, 15.21], [4.34, 0.0, 16.99], [6.5, 1.25, 18.77], [4.34, 2.5, 19.58], [6.5, 1.25, 21.49], [4.28, 2.52, 22.31], [4.29, 0.02, 23.98], [6.44, 1.21, 25.26], [4.43, 2.57, 26.63], [4.33, 5.01, 7.47], [2.17, 6.26, 8.09], [2.17, 3.76, 9.92], [4.34, 5.01, 11.67], [2.17, 6.26, 12.49], [4.34, 5.01, 14.39], [2.17, 6.26, 15.21], [2.17, 3.75, 16.99], [4.34, 5.01, 18.77], [2.17, 6.26, 19.58], [4.34, 5.01, 21.49], [2.15, 6.24, 22.3], [2.19, 3.88, 24.14], [4.42, 5.18, 25.93], [2.72, 6.81, 26.86], [5.17, 4.04, 43.07], [4.38, 5.42, 43.01], [3.4, 3.94, 42.62], [1.8, 3.02, 42.62], [4.72, 3.02, 41.77], [6.27, 3.92, 41.77], [0.49, 3.89, 41.69], [3.3, 5.51, 41.7], [1.72, 2.91, 40.83], [3.54, 3.97, 40.83], [5.26, 3.89, 40.36], [4.37, 5.43, 40.25], [2.39, 3.86, 39.25], [1.49, 5.41, 39.14], [0.7, 3.86, 38.66], [3.23, 5.33, 38.66], [1.93, 2.91, 37.82], [3.45, 3.78, 37.82], [6.35, 3.76, 37.73], [4.83, 2.88, 37.73], [3.25, 5.3, 36.89], [0.72, 3.84, 36.88], [2.45, 3.76, 36.39], [1.56, 5.3, 36.29], [3.88, 6.29, 35.25], [2.99, 2.81, 35.14], [-2.14, 3.77, 34.64], [4.72, 2.73, 34.64], [3.42, 5.32, 33.8], [0.61, 3.69, 33.8], [3.51, 3.67, 33.71], [1.99, 2.79, 33.72], [4.75, 2.71, 32.87], [-2.12, 3.75, 32.87], [3.94, 6.18, 32.37], [3.06, 2.7, 32.27], [5.4, 3.67, 31.26], [4.48, 5.24, 31.11], [3.75, 3.69, 30.66], [-2.47, 5.11, 30.67], [4.95, 2.69, 29.81], [6.47, 3.56, 29.8], [0.76, 3.57, 29.8], [3.49, 5.19, 29.64], [-2.37, 5.1, 28.94], [3.69, 3.58, 28.9], [5.47, 3.57, 28.37], [4.58, 5.04, 28.24], [0.83, 6.54, 43.07], [4.38, 0.41, 43.01], [-0.93, 6.44, 42.62], [-2.53, 5.52, 42.62], [0.39, 5.52, 41.77], [1.94, 6.42, 41.77], [4.83, 6.39, 41.69], [3.3, 0.51, 41.7], [-2.62, 5.42, 40.83], [-0.8, 6.47, 40.83], [0.92, 6.39, 40.36], [4.37, 0.42, 40.25], [-1.95, 6.37, 39.25], [1.49, 0.41, 39.14], [-3.64, 6.37, 38.66], [3.23, 0.32, 38.66], [-2.41, 5.41, 37.82], [-0.89, 6.29, 37.82], [2.02, 6.26, 37.73], [0.5, 5.39, 37.73], [3.25, 0.3, 36.89], [-3.62, 6.34, 36.88], [-1.89, 6.26, 36.39], [1.56, 0.29, 36.29], [3.88, 1.28, 35.25], [-1.34, 5.32, 35.14], [2.19, 6.28, 34.64], [0.39, 5.24, 34.64], [3.42, 0.31, 33.8], [4.94, 6.19, 33.8], [-0.82, 6.17, 33.71], [-2.34, 5.3, 33.72], [0.41, 5.21, 32.87], [2.22, 6.25, 32.87], [3.96, 1.17, 32.38], [-1.27, 5.21, 32.28], [1.08, 6.18, 31.24], [4.53, 0.21, 31.16], [-0.61, 6.17, 30.75], [6.23, 0.11, 30.58], [0.58, 5.21, 29.84], [2.08, 6.07, 29.68], [5.02, 6.07, 29.66], [3.46, 0.14, 29.81], [6.22, 0.13, 28.83], [-0.78, 6.06, 29.01], [0.85, 5.99, 28.29], [4.28, 0.04, 28.28], [0.83, 1.54, 43.07], [0.04, 2.91, 43.01], [7.74, 1.44, 42.62], [6.14, 0.51, 42.62], [0.39, 0.52, 41.77], [1.94, 1.42, 41.77], [4.83, 1.39, 41.69], [-1.04, 3.01, 41.7], [6.05, 0.41, 40.83], [-0.8, 1.46, 40.83], [0.92, 1.39, 40.36], [0.03, 2.93, 40.25], [6.72, 1.36, 39.25], [5.82, 2.91, 39.14], [5.03, 1.36, 38.66], [-1.11, 2.82, 38.66], [6.26, 0.4, 37.82], [7.78, 1.28, 37.82], [2.02, 1.25, 37.73], [0.5, 0.38, 37.73], [-1.09, 2.8, 36.89], [5.05, 1.34, 36.88], [6.78, 1.26, 36.39], [5.89, 2.79, 36.29], [-0.45, 3.78, 35.25], [7.33, 0.31, 35.14], [2.19, 1.27, 34.64], [0.39, 0.23, 34.64], [-0.91, 2.81, 33.8], [4.94, 1.19, 33.8], [7.85, 1.16, 33.71], [6.33, 0.29, 33.72], [0.41, 0.21, 32.87], [2.22, 1.25, 32.87], [-0.4, 3.66, 32.38], [7.4, 0.2, 32.27], [1.04, 1.15, 31.24], [0.16, 2.69, 31.15], [-0.61, 1.16, 30.57], [1.9, 2.61, 30.74], [0.65, 0.22, 29.69], [2.14, 1.1, 29.84], [4.98, 1.04, 29.68], [-0.77, 2.69, 29.67], [2.11, 2.69, 28.98], [8.1, 1.1, 28.81], [1.31, 1.22, 28.29], [0.5, 2.79, 28.28]], "largest_force_eV_per_A": 0.079}, "notes_on_the_results": {"warnings": ["The slab of B carries a field, by which its levels are put 0.39 eV lower at the interface than in its middle. The values are less sure for that.", "Alone, the slab of B has states deep in its gap, as a face that isn't fully reconstructed does. Its bare levels, the dipole and the work may therefore be far from a real surface's, and so may the line-up where the crystals hardly bond.", "The joined cell has next to no gap in r²SCAN, so the offsets depend on how the states there are filled.", "The joined cell has rearranged, moving an atom of Mg in CaMg₂As₂ by 1.6 Å, and another search could end elsewhere."]}, "run_times": ["structure search with the learned potential PET-MAD and D3 (204 atoms): 406 s on 16 vCPUs (AMD EPYC).", "r²SCAN+rVV10 potentials and edges of a bulk crystal in our DFT code, 2 runs (5 to 12 atoms): 4 to 8 s each on 16 vCPUs (AMD EPYC).", "HSE06 band edges of a bulk crystal in our DFT code, 2 runs (5 to 12 atoms): 7 to 8 s each on 16 vCPUs (AMD EPYC, Intel Xeon).", "r²SCAN+rVV10 relaxation of a slab in our DFT code, 3 runs (60 to 204 atoms): 39 to 396 s each on 16 vCPUs (AMD EPYC).", "r²SCAN+rVV10 single point of a slab in our DFT code, 3 runs (60 to 204 atoms): 90 to 425 s each on 16 vCPUs (AMD EPYC, Intel Xeon)."]}